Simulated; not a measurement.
{"series": "Adsorption of chlorinating gases on a free monolayer of MoS₂", "what_changes": "the gas", "about": "These values are gathered from the members' own records, and the series may have further members that aren't given here. A pair of members is compared in the methods that have both. The methods disagree on it if two put it in opposite orders, each by more than any stated margin, and it's otherwise too close to tell if one is within that margin. Signs are counted likewise. A percentage is null where the mean size is within the margin. Agreement between methods doesn't show that they're right.", "quantities": [{"quantity": "adsorption energy, in eV", "methods_and_checks": ["Plane-wave PAW DFT, with one adsorbate in a periodic slab's cell. A learned potential proposed the poses, r²SCAN+rVV10 relaxed the best, and the other functionals took its lowest structure, which they relaxed again on metals and left as it was elsewhere, so another form may be lower in them. Each value is for the lowest structure found in which the adsorbate stays whole, counted from the clean slab and the free adsorbate, and is negative for binding. A member that reacted in every start, or in effect in its lowest structure, is missing. Reactions weren't searched for and no barrier was calculated, so a member with no remark on a lower product may be only metastable too. Members can also differ in their cell, as each one's coverage shows, and unlike surfaces in their slab's thickness and in how fully they're ended."], "members": [{"member": "HCl", "note": "0.7 per nm²; hydrogen-bonded; its class is unchecked against measurements", "r²SCAN+rVV10": -0.16, "rev-vdW-DF2": -0.16, "RPBE-D3": -0.19, "HSE06-D3": -0.23, "ωB97M-V": -0.16}, {"member": "Cl2", "note": "0.7 per nm²; no bond to the surface; its class is unchecked against measurements", "r²SCAN+rVV10": -0.26, "rev-vdW-DF2": -0.27, "RPBE-D3": -0.24, "HSE06-D3": -0.3, "ωB97M-V": -0.15}, {"member": "BCl3", "note": "0.7 per nm²; no bond to the surface; its class is unchecked against measurements", "r²SCAN+rVV10": -0.36, "rev-vdW-DF2": -0.35, "RPBE-D3": -0.38, "HSE06-D3": -0.54, "ωB97M-V": -0.44}, {"member": "SOCl2", "note": "0.7 per nm²; no bond to the surface; its class is unchecked against measurements", "r²SCAN+rVV10": -0.36, "rev-vdW-DF2": -0.35, "RPBE-D3": -0.36, "HSE06-D3": -0.55, "ωB97M-V": -0.41}], "agreement": {"margin": 0.05, "all methods": {"on_each_member's_sign": {"agree": 4, "disagree": 0}, "on_each_pair's_order": {"agree": 4, "disagree": 0, "too_close_to_tell": 2}}, "rev-vdW-DF2 against r²SCAN+rVV10": {"on_each_member's_sign": {"agree": 4, "disagree": 0}, "on_each_pair's_order": {"agree": 5, "disagree": 0, "too_close_to_tell": 1}, "mean_difference": 0.0025, "mean_absolute_difference_as_percent_of_the_mean_size": 2.6, "mean_absolute_difference_in_changes_between_members_as_percent_of_their_mean_size": 10.0}, "RPBE-D3 against r²SCAN+rVV10": {"on_each_member's_sign": {"agree": 4, "disagree": 0}, "on_each_pair's_order": {"agree": 4, "disagree": 0, "too_close_to_tell": 2}, "mean_difference": -0.0075, "mean_absolute_difference_as_percent_of_the_mean_size": 6.1, "mean_absolute_difference_in_changes_between_members_as_percent_of_their_mean_size": 24.3}, "HSE06-D3 against r²SCAN+rVV10": {"on_each_member's_sign": {"agree": 4, "disagree": 0}, "on_each_pair's_order": {"agree": 5, "disagree": 0, "too_close_to_tell": 1}, "mean_difference": -0.12, "mean_absolute_difference_as_percent_of_the_mean_size": 42.1, "mean_absolute_difference_in_changes_between_members_as_percent_of_their_mean_size": 80.0}, "ωB97M-V against r²SCAN+rVV10": {"on_each_member's_sign": {"agree": 4, "disagree": 0}, "on_each_pair's_order": {"agree": 4, "disagree": 0, "too_close_to_tell": 2}, "mean_difference": -0.005, "mean_absolute_difference_as_percent_of_the_mean_size": 21.1, "mean_absolute_difference_in_changes_between_members_as_percent_of_their_mean_size": 88.6}}}]}